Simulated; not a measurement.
{"material": "R-3m GeSb₂Te₄(0001) on P4/mbm RbAlF₄(001)", "family": "junctions of semiconductors and insulators", "design": {"substrate": "RbAlF4", "film": "GeSb2Te4", "fit": 1}, "method": "One abrupt interface between two stoichiometric slabs in vacuum, at 0 K, with the film strained to the substrate. Indices are on the axes of each space group's standard setting. Each crystal was relaxed beforehand in r²SCAN+rVV10 in VASP. The learned potential PET-MAD ranked its faces and endings, and with D3 chose the arrangement, and but for magnetic metals and some other magnets set the film's thinning and inner displacements and each slab's far face, which DFT holds as they are. r²SCAN+rVV10 in our DFT code (PAW, 480 eV, dipole correction) relaxed up to 6 Å on each side of the interface, and the same atoms of each slab alone, for up to three pairs of endings. The values are those of the pair with the highest work of separation less the cost of its two cuts, which is the potential's less what the bare slabs gain in DFT. Band edges are those of the unstrained bulk crystals in HSE06, plus any spin–orbit shift, lined up by the atoms' potentials in each slab's middle, and followed to the interface along any field there. The spin–orbit shifts of GeSb₂Te₄ are HSE06's own, on that build. They're how far the whole zone's edges move, against the mean potential, when the coupling is turned on. The spin–orbit shifts of RbAlF₄ are from r²SCAN in VASP.", "check_against_measurements": {"summary": "The valence offsets were compared with published measurements on 103 pairs, whatever face was measured, and the conduction offsets on 40, many of them derived from measured gaps. They were 0.91 and 0.93 eV off (root mean square). Half of the valence offsets were within 0.38 eV, but 19 missed by over 1 eV, and the worst by 3.9 eV. Sorted afterwards, those with a face that is said to be made neutral by a partly filled plane, or with a warning of a field, did no better than predicting no change, and those with a gap of over 6 eV were about 1.2 eV off. The work and the dipole are unchecked. About a fifth of the library was added after this comparison: most of its magnets, ordered alloys and semimetals, every crystal of over 24 atoms, and those with Pr, Nd or a noble gas.", "properties": {"valence offset": {"bar": "missed, with a mean error in a change of 0.92 eV, against a bar of 0.35 and 1.76 for predicting no change", "least_change_taken_as_resolved": "0.95 eV"}, "conduction offset": {"bar": "missed, with a mean error in a change of 0.70 eV, against a bar of 0.35 and 1.42 for predicting no change", "least_change_taken_as_resolved": "0.95 eV"}}}, "known_limit": "Our DFT code often warns that a k-mesh, which is shifted off Γ, lacks the crystal's symmetry. For 107 bulk crystals with that warning, the HSE06 gaps were within 0.1 eV of VASP's. Its effect on the slabs is untested.", "warnings": ["GeSb₂Te₄ is a small ordered cell, which stands for a crystal whose mixed atoms are usually disordered. Its gap and band edges may differ from a random one's by a few tenths of an eV.", "Nothing tests how far the two crystals would react in time, or whether this interface could be grown. Other faces, endings or oxygen contents can give very different values."], "caution": "Some of these results are doubtful; see the notes after them.", "substrate": {"formula": "RbAlF4", "space_group": "P4/mbm", "lattice_lengths_A": [5.074, 5.074, 6.233], "face": "(001)", "cells_in_the_ending": 1, "outer_planes_before_relaxing": "Rb, F₂ at 1.4 Å (the cut goes through a plane of Rb₂, and leaves it partly filled, with Rb)", "on_the_relaxed_bare_face": "each element's outermost atom lies at a depth of 0.0 Å for Rb, 0.8 Å for F and 2.6 Å for Al", "hse06_gap_eV": 9.66, "r2scan_rvv10_gap_without_spin_orbit_coupling_eV": 8.23, "spin_orbit_coupling_included": true, "bare_ionisation_energy_eV": 7.4, "bare_electron_affinity_eV": -2.26}, "film": {"formula": "GeSb2Te4", "space_group": "R-3m", "lattice_lengths_A": [4.26, 4.26, 41.25], "face": "(0001)", "cells_in_the_ending": 1, "outer_planes_before_relaxing": "Te, Sb at 1.7 Å", "on_the_relaxed_bare_face": "each element's outermost atom lies at a depth of 0.0 Å for Te, 1.7 Å for Sb and 5.4 Å for Ge", "note": "The lattice lengths are the unstrained crystal's, and the bare levels the strained film's.", "hse06_gap_eV": 0.12, "r2scan_rvv10_gap_without_spin_orbit_coupling_eV": 0.31, "spin_orbit_coupling_included": true, "bare_ionisation_energy_eV": 4.52, "bare_electron_affinity_eV": 4.4}, "fit": "5 cells of GeSb₂Te₄(0001) on 3 of RbAlF₄(001), with [10-10] along [110], in 77.3 Å² and 178 atoms; the film is strained by +1.1% and −2.7% in the plane and +1.1% along its normal", "values": {"valence_offset_eV": 3.06, "conduction_offset_eV": -6.47, "work_of_separation_J_per_m2": 0.14, "shortest_distance_across_A": 3.81, "interface_dipole_eV": 0.19, "alignment": "straddling (type I), with the lower conduction edge in GeSb₂Te₄ and the higher valence edge in GeSb₂Te₄"}, "standard_errors": {}, "definitions": {"valence_offset_eV": "The film's valence edge less the substrate's.", "conduction_offset_eV": "The film's conduction edge less the substrate's.", "work_of_separation_J_per_m2": "The energy to part the interface into two relaxed slabs, with the film still strained.", "shortest_distance_across_A": "The shortest distance between an atom of the substrate and one of the film.", "interface_dipole_eV": "How far joining raises the film's levels against the substrate's, from where a common vacuum level puts them."}, "search": ["the learned potential PET-MAD, with D3's dispersion, relaxed 32 placings, and has a work of separation of 0.21 J/m² for this one", "RbAlF₄ ends, before relaxing and in one cell of its face, in Rb, F₂ at 1.4 Å (the cut goes through a plane of Rb₂, and leaves it partly filled, with Rb)", "GeSb₂Te₄ ends, before relaxing and in one cell of its face, in Te, Sb at 1.7 Å"], "other_endings": [], "bonding": "shortest distance across 3.81 Å (Te–Rb, the film's atom first); contacts within 1.17 times their covalent radii and 0.7 Å of both atoms' shortest: Te–Rb 6.5 per nm² at 3.81–4.07 Å", "structure": {"cell_A": [[5.074, 5.074, 0.0], [-10.149, 5.074, 0.0], [0.0, 0.0, 60.48]], "symbols": "Rb F F Al Al F F F F F F Rb Rb F F Al Al F F F F F F Rb Rb F F Al Al F F F F F F Rb Rb F F Al Al F F F F F F Rb Rb F F Al Al F F F F F F Rb Rb F F Al Al F F F F F F Rb Rb F F Al Al F F F F F F Rb Rb F F Al Al F F F F F F Rb Rb F F Al Al F F F F F F Rb Te Sb Te Ge Te Sb Te Te Sb Te Ge Te Sb Te Te Sb Te Ge Te Sb Te Te Sb Te Ge Te Sb Te Te Sb Te Ge Te Sb Te Te Sb Te Ge Te Sb Te Te Sb Te Ge Te Sb Te Te Sb Te Ge Te Sb Te Te Sb Te Ge Te Sb Te Te Sb Te Ge Te Sb Te", "substrate_atoms": 108, "positions_from_the_learned_potential_A": [[-5.08, 7.61, 7.39], [-5.08, 5.07, 8.19], [-2.54, 7.61, 8.19], [-5.08, 5.07, 9.96], [-2.54, 7.61, 9.96], [-1.02, 6.59, 9.95], [-4.07, 8.63, 9.96], [-6.59, 4.04, 9.97], [-3.58, 6.1, 9.96], [-5.08, 5.08, 11.72], [-2.54, 7.61, 11.72], [-5.07, 7.61, 13.11], [-2.54, 5.07, 13.11], [-5.07, 5.07, 14.46], [-2.54, 7.61, 14.46], [-5.07, 5.07, 16.22], [-2.54, 7.61, 16.22], [-1.02, 6.59, 16.22], [-4.05, 8.63, 16.22], [-6.59, 4.05, 16.22], [-3.56, 6.1, 16.22], [-5.07, 5.07, 17.99], [-2.54, 7.61, 17.99], [-5.07, 7.61, 19.34], [-2.54, 5.07, 19.34], [-5.08, 5.08, 20.68], [-2.53, 7.61, 20.68], [-5.08, 5.08, 22.45], [-2.54, 7.61, 22.46], [-1.03, 6.58, 22.44], [-4.04, 8.64, 22.42], [-6.6, 4.06, 22.43], [-3.55, 6.09, 22.43], [-5.06, 5.06, 24.21], [-2.55, 7.62, 24.21], [-2.54, 5.07, 25.1], [-0.01, 2.53, 7.39], [5.06, 5.07, 8.19], [2.53, 2.54, 8.19], [5.07, 5.07, 9.96], [2.53, 2.54, 9.96], [-6.1, 6.59, 9.95], [1.01, 3.55, 9.96], [3.56, 4.04, 9.97], [-8.65, 6.1, 9.96], [-0.0, 0.0, 11.72], [2.53, 2.53, 11.72], [0.0, 2.54, 13.11], [-7.61, 5.07, 13.11], [0.0, 0.0, 14.46], [2.54, 2.54, 14.46], [0.0, 0.0, 16.22], [2.54, 2.54, 16.22], [-6.1, 6.59, 16.22], [1.02, 3.56, 16.22], [3.56, 4.05, 16.22], [-8.63, 6.1, 16.22], [0.0, 0.0, 17.99], [2.54, 2.54, 17.99], [0.0, 2.54, 19.34], [-7.61, 5.07, 19.34], [-0.0, 0.01, 20.68], [-7.61, 7.61, 20.68], [-10.14, 5.08, 22.46], [2.54, 2.54, 22.46], [-6.11, 6.58, 22.43], [1.03, 3.57, 22.42], [3.56, 4.06, 22.44], [-8.62, 6.09, 22.43], [-10.14, 5.07, 24.21], [2.53, 2.55, 24.21], [-7.59, 5.09, 25.09], [-0.01, 7.61, 7.39], [-0.01, 5.07, 8.19], [-2.54, 2.54, 8.19], [-0.01, 5.07, 9.96], [-2.54, 2.54, 9.96], [-1.02, 1.52, 9.95], [-4.07, 3.55, 9.96], [-1.51, 4.04, 9.97], [1.5, 6.1, 9.96], [-0.0, 5.08, 11.72], [-2.54, 2.53, 11.72], [0.0, 7.61, 13.11], [2.54, 5.07, 13.11], [0.0, 5.07, 14.46], [-2.54, 2.54, 14.46], [0.0, 5.07, 16.22], [-2.54, 2.54, 16.22], [-1.02, 1.52, 16.22], [-4.05, 3.56, 16.22], [-1.52, 4.05, 16.22], [1.52, 6.1, 16.22], [0.0, 5.07, 17.99], [-2.54, 2.54, 17.99], [0.0, 7.61, 19.34], [2.54, 5.07, 19.34], [-0.0, 5.08, 20.68], [-2.53, 2.53, 20.67], [-0.0, 5.08, 22.46], [-2.54, 2.54, 22.45], [-1.03, 1.51, 22.44], [-4.04, 3.57, 22.4], [-1.52, 4.06, 22.43], [1.52, 6.09, 22.43], [0.0, 5.07, 24.22], [-2.55, 2.55, 24.21], [2.55, 5.1, 25.08], [0.95, 5.62, 53.09], [-1.4, 6.32, 51.38], [-0.7, 3.98, 49.35], [1.02, 5.7, 47.68], [-1.33, 6.38, 45.97], [-4.71, 3.01, 43.94], [1.05, 5.73, 42.22], [-1.37, 6.35, 39.22], [-0.68, 3.99, 37.51], [1.02, 5.69, 35.48], [-1.34, 6.38, 33.78], [-4.69, 3.03, 32.1], [1.09, 5.75, 30.07], [-1.25, 6.47, 28.38], [-7.17, 3.59, 53.09], [-4.44, 9.36, 51.38], [-3.74, 7.02, 49.35], [-7.1, 3.67, 47.68], [-4.38, 9.43, 45.97], [-7.76, 6.05, 43.94], [-7.06, 3.7, 42.22], [-4.41, 9.39, 39.22], [-3.73, 7.04, 37.51], [-7.1, 3.66, 35.48], [-4.39, 9.42, 33.78], [-7.74, 6.08, 32.11], [-7.03, 3.73, 30.08], [-4.33, 9.49, 28.37], [-3.11, 4.6, 53.09], [-5.46, 5.3, 51.38], [-4.76, 2.96, 49.35], [-3.04, 4.68, 47.68], [-5.39, 5.37, 45.97], [-3.7, 7.07, 43.94], [-3.0, 4.71, 42.22], [-5.43, 5.33, 39.22], [-4.74, 2.98, 37.51], [-3.04, 4.68, 35.48], [-5.4, 5.36, 33.78], [-3.67, 7.09, 32.1], [-2.96, 4.75, 30.09], [-5.32, 5.45, 28.35], [-0.07, 1.56, 53.09], [-2.41, 2.26, 51.38], [3.36, 4.99, 49.35], [0.01, 1.64, 47.68], [-2.35, 2.32, 45.97], [-0.65, 4.02, 43.94], [0.04, 1.67, 42.22], [-2.38, 2.29, 39.22], [3.38, 5.01, 37.51], [0.0, 1.63, 35.48], [-2.36, 2.32, 33.78], [-0.63, 4.05, 32.1], [0.05, 1.68, 30.08], [-2.27, 2.4, 28.35], [-6.16, 7.65, 53.09], [1.65, 3.27, 51.38], [-7.8, 6.01, 49.35], [-6.08, 7.73, 47.68], [1.71, 3.34, 45.97], [3.41, 5.04, 43.94], [-6.05, 7.76, 42.22], [1.68, 3.3, 39.22], [-7.79, 6.02, 37.51], [-6.09, 7.72, 35.48], [1.7, 3.33, 33.78], [3.43, 5.05, 32.11], [-6.03, 7.77, 30.08], [1.77, 3.39, 28.37]], "relaxed_positions_A": [[-5.08, 7.61, 7.39], [-5.08, 5.07, 8.19], [-2.54, 7.61, 8.19], [-5.08, 5.07, 9.96], [-2.54, 7.61, 9.96], [-1.02, 6.59, 9.95], [-4.07, 8.63, 9.96], [-6.59, 4.04, 9.97], [-3.58, 6.1, 9.96], [-5.08, 5.08, 11.72], [-2.54, 7.61, 11.72], [-5.07, 7.61, 13.11], [-2.54, 5.07, 13.11], [-5.07, 5.07, 14.46], [-2.54, 7.61, 14.46], [-5.07, 5.07, 16.22], [-2.54, 7.61, 16.22], [-1.02, 6.59, 16.22], [-4.05, 8.63, 16.22], [-6.59, 4.05, 16.22], [-3.56, 6.1, 16.22], [-5.07, 5.07, 17.99], [-2.54, 7.61, 17.99], [-5.07, 7.61, 19.34], [-2.54, 5.07, 19.34], [-5.08, 5.09, 20.7], [-2.53, 7.61, 20.71], [-5.07, 5.08, 22.47], [-2.54, 7.61, 22.47], [-1.03, 6.58, 22.47], [-4.04, 8.64, 22.44], [-6.6, 4.06, 22.46], [-3.55, 6.09, 22.46], [-5.07, 5.06, 24.23], [-2.55, 7.62, 24.23], [-2.54, 5.07, 25.03], [-0.01, 2.53, 7.39], [5.06, 5.07, 8.19], [2.53, 2.54, 8.19], [5.07, 5.07, 9.96], [2.53, 2.54, 9.96], [-6.1, 6.59, 9.95], [1.01, 3.55, 9.96], [3.56, 4.04, 9.97], [-8.65, 6.1, 9.96], [-0.0, 0.0, 11.72], [2.53, 2.53, 11.72], [0.0, 2.54, 13.11], [-7.61, 5.07, 13.11], [0.0, 0.0, 14.46], [2.54, 2.54, 14.46], [0.0, 0.0, 16.22], [2.54, 2.54, 16.22], [-6.1, 6.59, 16.22], [1.02, 3.56, 16.22], [3.56, 4.05, 16.22], [-8.63, 6.1, 16.22], [0.0, 0.0, 17.99], [2.54, 2.54, 17.99], [0.0, 2.54, 19.34], [-7.61, 5.07, 19.34], [-0.0, 0.01, 20.71], [-7.6, 7.61, 20.71], [-10.15, 5.08, 22.47], [2.54, 2.54, 22.47], [-6.11, 6.58, 22.47], [1.03, 3.57, 22.45], [3.55, 4.06, 22.47], [-8.62, 6.09, 22.47], [-10.14, 5.07, 24.23], [2.53, 2.55, 24.23], [-7.59, 5.09, 25.02], [-0.01, 7.61, 7.39], [-0.01, 5.07, 8.19], [-2.54, 2.54, 8.19], [-0.01, 5.07, 9.96], [-2.54, 2.54, 9.96], [-1.02, 1.52, 9.95], [-4.07, 3.55, 9.96], [-1.51, 4.04, 9.97], [1.5, 6.1, 9.96], [-0.0, 5.08, 11.72], [-2.54, 2.53, 11.72], [0.0, 7.61, 13.11], [2.54, 5.07, 13.11], [0.0, 5.07, 14.46], [-2.54, 2.54, 14.46], [0.0, 5.07, 16.22], [-2.54, 2.54, 16.22], [-1.02, 1.52, 16.22], [-4.05, 3.56, 16.22], [-1.52, 4.05, 16.22], [1.52, 6.1, 16.22], [0.0, 5.07, 17.99], [-2.54, 2.54, 17.99], [0.0, 7.61, 19.34], [2.54, 5.07, 19.34], [-0.0, 5.08, 20.71], [-2.53, 2.53, 20.7], [0.0, 5.08, 22.47], [-2.54, 2.54, 22.47], [-1.03, 1.51, 22.47], [-4.04, 3.57, 22.44], [-1.52, 4.06, 22.46], [1.53, 6.09, 22.46], [0.01, 5.07, 24.24], [-2.55, 2.55, 24.23], [2.55, 5.09, 25.02], [0.94, 5.61, 53.06], [-1.4, 6.31, 51.35], [-0.7, 3.97, 49.32], [1.02, 5.69, 47.65], [-1.34, 6.38, 45.94], [-4.72, 3.0, 43.91], [1.05, 5.72, 42.2], [-1.37, 6.34, 39.19], [-0.69, 3.99, 37.48], [1.01, 5.69, 35.45], [-1.35, 6.37, 33.75], [-4.7, 3.02, 32.06], [1.09, 5.75, 30.03], [-1.25, 6.47, 28.33], [-7.18, 3.58, 53.06], [-4.44, 9.36, 51.35], [-3.75, 7.01, 49.32], [-7.1, 3.66, 47.65], [-4.38, 9.42, 45.94], [-7.76, 6.04, 43.91], [-7.07, 3.69, 42.2], [-4.42, 9.39, 39.19], [-3.73, 7.03, 37.48], [-7.1, 3.66, 35.45], [-4.39, 9.41, 33.75], [-7.75, 6.06, 32.07], [-7.04, 3.73, 30.03], [-4.34, 9.49, 28.33], [-3.12, 4.6, 53.06], [-5.46, 5.3, 51.35], [-4.76, 2.95, 49.32], [-3.04, 4.68, 47.65], [-5.4, 5.36, 45.94], [-3.7, 7.06, 43.91], [-3.01, 4.7, 42.2], [-5.43, 5.33, 39.19], [-4.75, 2.97, 37.48], [-3.04, 4.67, 35.45], [-5.41, 5.35, 33.75], [-3.68, 7.08, 32.06], [-2.97, 4.75, 30.04], [-5.32, 5.44, 28.32], [-0.07, 1.55, 53.06], [-2.42, 2.25, 51.35], [3.36, 4.98, 49.32], [0.01, 1.63, 47.65], [-2.35, 2.32, 45.94], [-0.66, 4.02, 43.91], [0.04, 1.66, 42.2], [-2.39, 2.28, 39.19], [3.37, 5.0, 37.48], [-0.0, 1.63, 35.45], [-2.36, 2.31, 33.75], [-0.64, 4.04, 32.06], [0.05, 1.68, 30.04], [-2.27, 2.39, 28.32], [-6.16, 7.64, 53.06], [1.64, 3.27, 51.35], [-7.81, 6.0, 49.32], [-6.08, 7.72, 47.65], [1.71, 3.33, 45.94], [3.4, 5.03, 43.91], [-6.05, 7.75, 42.2], [1.67, 3.3, 39.19], [-7.79, 6.02, 37.48], [-6.09, 7.72, 35.45], [1.7, 3.32, 33.75], [3.42, 5.04, 32.07], [-6.03, 7.77, 30.04], [1.77, 3.38, 28.34]], "largest_force_eV_per_A": 0.046}, "notes_on_the_results": {"warnings": ["RbAlF₄'s bare levels, and so the dipole, are those of its partly filled plane, and may be far from a real surface's. So may the line-up, where the crystals hardly bond.", "Spin–orbit coupling may close or invert GeSb₂Te₄'s gap, so its edges may be out by a few tenths of an eV.", "The comparison with measurements had no search of the whole zone, and took every spin–orbit shift from r²SCAN, so it doesn't test how the edges of GeSb₂Te₄ are found here."]}, "run_times": ["structure search with the learned potential PET-MAD and D3 (178 atoms): 556 s on 16 vCPUs (AMD EPYC).", "r²SCAN+rVV10 potentials and edges of a bulk crystal in our DFT code, 2 runs (7 to 12 atoms): 7 to 18 s each on 16 vCPUs (AMD EPYC, Intel Xeon).", "HSE06 band edges of a bulk crystal in our DFT code, 2 runs (7 to 12 atoms): 9 to 31 s each on 16 vCPUs (AMD EPYC).", "r²SCAN+rVV10 relaxation of a slab in our DFT code, 3 runs (70 to 178 atoms): 38 to 964 s each on 16 vCPUs (AMD EPYC).", "r²SCAN+rVV10 single point of a slab in our DFT code, 3 runs (70 to 178 atoms): 32 to 332 s each on 16 vCPUs (AMD EPYC).", "HSE06 band edges of RbAlF₄, at listed points and over the zone, in our DFT code (12 atoms): 20 s on 16 vCPUs (Intel Xeon).", "HSE06 band edges of GeSb₂Te₄, at listed points and over the zone, in our DFT code (7 atoms): 35 s on 16 vCPUs (Intel Xeon).", "HSE06 band edges of GeSb₂Te₄ over the zone, without and with spin–orbit coupling, each started from r²SCAN, in our DFT code (7 atoms): 131 s on 16 vCPUs (Intel Xeon)."]}